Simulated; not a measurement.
{"subject": "Segregation of Zn to the Σ7 (321)[-111] symmetric tilt boundary of Ir (fcc)", "series": ["Guests at the Σ7 (321)[-111] symmetric tilt boundary of Ir (fcc), in which the guest changes", "Zn at the grain boundaries of Ir (fcc), in which the boundary changes", "Zn at the Σ7 (321)[-111] symmetric tilt boundary of fcc metals, in which the host changes"], "method": "Plane-wave PAW r²SCAN, at a cutoff of 570 eV, with no spin–orbit coupling, zero-point energy or entropy. The periodic cell has 144 sites and one guest for every 0.83 nm² of the boundary, 8.6 Å from its images. Its size is fixed, and its second boundary, whose atoms are held, is 12.6 Å away. The learned potential PET-MAD proposed forms at the boundary from 22 starts. r²SCAN relaxed 7 of those forms, mostly the likeliest to be lowest. The perfect crystal, in a cell of 108 sites, was searched likewise. The starts had the guest both on sites and in holes, and an atom that it replaces goes to the perfect crystal. A guest beside a vacancy wasn't tried, and a large one may lie lower there. Relaxations ran to 0.015 eV/Å, looser than the program's default, on 5 k-points with a Gaussian smearing of 0.25 eV. Each energy is a single point on 29 k-points, at a smearing of 0.15 eV, with a search for lower electronic states, extrapolated to no smearing. In those the program solves a few k-points and interpolates to the rest, which isn't its default, and the search's trials take a coarser mesh. The other cells' meshes are about as dense. The other methods are such single points on r²SCAN's lowest structures, scaled to their own volume of Ir: PBEsol (330 eV, lengths × 0.9959) and RPBE (330 eV, lengths × 1.011). Neighbours are an element's atoms up to 1.25 times as far as its nearest. A segregation energy is a form's energy less that of the guest's lowest form in the perfect crystal, so a negative one means that the boundary binds it. Whether the guest would dissolve or precipitate isn't tested.", "known_errors": "In our tests on 14 cases in metals, twice the area moved the lowest segregation energy by 0.04 eV on average (6% of the mean size, and at most 0.20 eV), and the change in the work of separation by 0.05 eV on average (5% of the mean size, and at most 0.39 eV). Harder searches on other potentials found a form over 0.05 eV lower, in the bulk or at the boundary, in none of 40 random cases, and on the faces in 1 of 40.", "lab_check": "This sort missed its lab check, of segregation energies in metals. Differences between guests' enthalpies in one metal were off by 0.43 eV, or 139% of their measured size. The median of three of our higher-energy boundaries stood for a polycrystal. Ours is the lowest site's energy at 0 K, while a measurement is made hot, and averages over many sites.", "clean_boundary": {"method": "r²SCAN", "crystal": "fcc", "sigma": 7, "disorientation_deg": 38.21, "energy_J_m2": 1.521, "excess_volume_A": 0.28, "work_of_separation_J_m2": 4.77, "roomiest_hole_radius_A": 2.17, "roomiest_hole_radius_in_the_bulk_A": 1.92, "repeat_in_coincidence_cells": 1, "found_by": "A search of 1,725 trials on interatomic potentials, ranked by the learned PET-MAD, varied the grains' slide, the boundary's number of atoms and its repeat, at the crystal's composition. r²SCAN relaxed the lowest candidates, and this is the lowest of those that ended soundly, or the simplest that ties with it."}, "in_the_perfect_crystal": [{"form": "in place of Ir", "r²SCAN": {"site_without_the_guest": {"neighbours": "12 Ir at a mean 2.72 Å", "Voronoi_volume_A3": 14.2}, "guest_to_neighbours_A": {"Ir": [2.72, 2.72, 2.72, 2.72, 2.72, 2.72, 2.72, 2.72, 2.72, 2.72, 2.72, 2.72]}, "guest_Voronoi_volume_A3": 14.3, "largest_move_of_the_host_A": 0.02, "guest_Bader_charge_e": 0.7}}], "at_the_boundary": [{"form": "in place of Ir, 0.9 Å from the plane (the roomiest site)", "such_places_per_nm2": 7.23, "r²SCAN": {"site_without_the_guest": {"neighbours": "10 Ir at a mean 2.72 Å", "Voronoi_volume_A3": 15.6}, "guest_to_neighbours_A": {"Ir": [2.51, 2.54, 2.58, 2.64, 2.65, 2.79, 2.85, 2.85, 2.99, 3.01]}, "guest_Voronoi_volume_A3": 15.8, "largest_move_of_the_host_A": 0.13, "guest_Bader_charge_e": 0.65, "segregation_energy_eV": -0.14}}, {"form": "in place of Ir, 3.5 Å from the plane", "such_places_per_nm2": 7.23, "r²SCAN": {"site_without_the_guest": {"neighbours": "12 Ir at a mean 2.73 Å", "Voronoi_volume_A3": 14.4}, "guest_to_neighbours_A": {"Ir": [2.71, 2.72, 2.72, 2.72, 2.72, 2.72, 2.73, 2.73, 2.76, 2.76, 2.77, 2.8]}, "guest_Voronoi_volume_A3": 14.5, "largest_move_of_the_host_A": 0.02, "guest_Bader_charge_e": 0.69, "segregation_energy_eV": -0.14}}, {"form": "in place of Ir, 2.0 Å from the plane", "such_places_per_nm2": 7.23, "r²SCAN": {"site_without_the_guest": {"neighbours": "12 Ir at a mean 2.78 Å", "Voronoi_volume_A3": 15.1}, "guest_to_neighbours_A": {"Ir": [2.67, 2.68, 2.68, 2.71, 2.74, 2.75, 2.76, 2.77, 2.77, 2.78, 2.91, 3.22]}, "guest_Voronoi_volume_A3": 15.3, "largest_move_of_the_host_A": 0.04, "guest_Bader_charge_e": 0.69, "segregation_energy_eV": -0.08}}, {"form": "in place of Ir, 1.4 Å from the plane", "such_places_per_nm2": 7.23, "r²SCAN": {"site_without_the_guest": {"neighbours": "11 Ir at a mean 2.73 Å", "Voronoi_volume_A3": 15.2}, "guest_to_neighbours_A": {"Ir": [2.55, 2.63, 2.65, 2.67, 2.72, 2.74, 2.74, 2.81, 2.82, 2.92, 2.96]}, "guest_Voronoi_volume_A3": 15.4, "largest_move_of_the_host_A": 0.17, "guest_Bader_charge_e": 0.63, "segregation_energy_eV": -0.08}}, {"form": "in place of Ir, 0.5 Å from the plane", "such_places_per_nm2": 7.23, "r²SCAN": {"site_without_the_guest": {"neighbours": "9 Ir at a mean 2.62 Å", "Voronoi_volume_A3": 14.7}, "guest_to_neighbours_A": {"Ir": [2.52, 2.56, 2.57, 2.61, 2.62, 2.63, 2.69, 2.7, 2.79]}, "guest_Voronoi_volume_A3": 14.8, "largest_move_of_the_host_A": 0.09, "guest_Bader_charge_e": 0.56, "segregation_energy_eV": -0.05}}, {"form": "in place of Ir, 2.5 Å from the plane", "such_places_per_nm2": 7.23, "r²SCAN": {"site_without_the_guest": {"neighbours": "11 Ir at a mean 2.70 Å", "Voronoi_volume_A3": 14.7}, "guest_to_neighbours_A": {"Ir": [2.63, 2.64, 2.66, 2.68, 2.69, 2.71, 2.71, 2.73, 2.77, 2.77, 2.77]}, "guest_Voronoi_volume_A3": 14.8, "largest_move_of_the_host_A": 0.04, "guest_Bader_charge_e": 0.66, "segregation_energy_eV": -0.03}}, {"form": "in place of Ir, 3.0 Å from the plane (the tightest site)", "such_places_per_nm2": 7.23, "r²SCAN": {"site_without_the_guest": {"neighbours": "12 Ir at a mean 2.70 Å", "Voronoi_volume_A3": 14.0}, "guest_to_neighbours_A": {"Ir": [2.63, 2.66, 2.67, 2.68, 2.69, 2.69, 2.7, 2.71, 2.73, 2.75, 2.75, 2.83]}, "guest_Voronoi_volume_A3": 14.0, "largest_move_of_the_host_A": 0.05, "guest_Bader_charge_e": 0.69, "segregation_energy_eV": 0.16}}], "lowest_form": {"segregation_energy_eV": {"r²SCAN": -0.14, "PBEsol": -0.2, "RPBE": -0.17}, "agreement": "The methods agree on the sign. In r²SCAN, PBEsol and RPBE the boundary binds the guest. They span 0.06 eV, or 30% of the largest."}, "cohesion": {"method": "The cell is parted at the weakest cut that was found for the clean boundary (others may be as weak) by 13 Å of vacuum, with a dipole correction, and relaxed. The change in the work of separation is the guest's energy on the faces less that in its lowest form at the boundary (Rice and Wang's measure), so a positive one strengthens it and a negative one embrittles it. This is ideal brittle parting, with no plasticity, and it matters only as far as the guest gathers there. r²SCAN relaxed 3 of the potential's forms on the faces. Some places that would also draw an added Ir atom out of the perfect crystal aren't counted for an added guest.", "lab_check": "This sort passed its lab check, of the sign of a guest's effect on cohesion in metals. Most of those measurements are loose, and the size of the change is unchecked.", "with_the_guest_in_its_lowest_form_on_or_just_under_either_face": {"form": "in place of Ir, in the outermost plane of a face", "r²SCAN": {"site_without_the_guest": {"neighbours": "6 Ir at a mean 2.62 Å"}, "guest_to_neighbours_A": {"Ir": [2.6, 2.61, 2.62, 2.71, 2.75, 2.76]}, "largest_move_of_the_host_A": 0.07, "guest_Bader_charge_e": 0.5, "change_in_work_function_eV": -0.08, "segregation_energy_eV": -1.51}, "change_in_work_of_separation_eV_per_guest": {"r²SCAN": -1.38, "PBEsol": -1.5, "RPBE": -1.32}, "at_this_coverage": {"r²SCAN": {"J_m2": -0.27, "percent_of_the_clean_work": -5.6}}, "agreement": "The methods agree on the sign. In r²SCAN, PBEsol and RPBE it lowers the work of separation of the boundary. They span 0.18 eV, or 12% of the largest."}, "with_the_guest_left_where_that_cut_finds_it": {"form": "in place of Ir, 0.3 Å beneath the outermost plane of a face", "r²SCAN": {"site_without_the_guest": {"neighbours": "8 Ir at a mean 2.67 Å"}, "guest_to_neighbours_A": {"Ir": [2.65, 2.71, 2.72, 2.76, 2.77, 2.77, 2.78, 2.81]}, "largest_move_of_the_host_A": 0.07, "guest_Bader_charge_e": 0.55, "change_in_work_function_eV": -0.12, "segregation_energy_eV": -0.78}, "change_in_work_of_separation_eV_per_guest": {"r²SCAN": -0.65, "PBEsol": -0.68, "RPBE": -0.64}, "at_this_coverage": {"r²SCAN": {"J_m2": -0.13, "percent_of_the_clean_work": -2.6}}, "agreement": "The methods agree on the sign. In r²SCAN, PBEsol and RPBE it lowers the work of this parting, which isn't the easiest. They span 0.04 eV, or 6% of the largest."}}, "structure": {"about": "The lowest form at the boundary, relaxed in r²SCAN, in Å, from the guest outwards. The boundary is normal to z.", "cell": [[8.88, -4.153, 0.0], [2.22, 8.306, 0.0], [0.0, 0.0, 25.233]], "atoms": "Zn 0.00 0.00 0.00; Ir 1.38 1.61 1.34; Ir 0.26 -2.51 0.33; Ir -1.95 1.66 0.30; Ir -2.06 -0.11 -1.66; Ir 0.19 -1.59 -2.11; Ir 2.44 -1.25 -0.55; Ir -0.91 -1.36 2.33; Ir 0.21 1.08 -2.63; Ir 0.22 2.93 -0.56; Ir 2.44 1.36 -1.11; Ir -0.89 1.31 2.78; Ir 1.30 -0.15 3.30; Ir -1.98 -2.77 -1.09; Ir -3.21 0.01 1.75; Ir 3.43 0.00 1.75; Ir -2.01 2.55 -2.13; Ir 2.40 -0.42 -3.13; Ir 1.34 -2.81 2.80; Ir -3.08 -2.51 1.38; Ir -4.22 -1.24 -0.55; Ir 0.19 -4.27 -1.62; Ir -4.22 1.37 -1.10; Ir -2.02 -1.89 -3.65; Ir 3.60 -2.52 1.39; Ir -1.04 -4.18 1.73; Ir -2.14 4.17 -0.05; Ir 2.42 -3.08 -2.62; Ir -2.03 0.78 -4.20; Ir 2.30 -4.15 -0.03; Ir 0.19 -0.70 -4.70; Ir 1.31 2.53 3.82; Ir -3.11 2.88 2.26; Ir 0.19 3.74 -3.14; Ir 4.63 -0.11 -1.63; Ir 2.41 2.25 -3.65; Ir -0.92 -0.44 4.85; Ir 4.69 1.64 0.31; Ir 3.55 2.89 2.26; Ir -3.13 -1.63 3.84; Ir -0.91 4.00 3.31; Ir -4.26 -0.42 -3.16; Ir 0.18 -3.38 -4.19; Ir -0.91 -3.12 4.35; Ir -3.13 1.04 4.32; Ir 3.53 -1.62 3.83; Ir 0.20 1.97 -5.19; Ir 3.53 1.05 4.32; Ir 1.31 -1.92 5.36; Ir -0.91 2.22 5.35; Ir -4.25 2.25 -3.66; Ir 1.29 0.75 5.89; Ir 2.42 -2.19 -5.18; Ir -2.03 3.45 -4.70; Ir -2.02 5.23 -2.63; Ir 2.40 0.47 -5.73; Ir 4.63 0.77 -4.19; Ir 3.52 -4.30 3.31; Ir 2.43 -5.74 -2.13; Ir -2.03 -1.03 -6.21; Ir 1.30 -4.60 4.85; Ir -3.14 3.71 4.84; Ir -3.11 5.49 2.80; Ir -4.24 -2.19 -5.19; Ir -2.04 -3.69 -5.73; Ir -4.26 0.47 -5.74; Ir -3.14 -0.73 6.40; Ir 2.41 -4.85 -4.70; Ir 0.20 -2.50 -6.72; Ir -2.03 1.65 -6.73; Ir 0.19 0.17 -7.26; Ir -0.91 -2.21 6.89; Ir 3.52 -0.72 6.40; Ir 2.41 3.14 -6.21; Ir 1.30 3.42 6.39; Ir -0.93 0.45 7.44; Ir 3.52 -3.40 5.89; Ir -0.92 4.90 5.90; Ir -3.13 1.94 6.88; Ir -5.36 -1.93 5.35; Ir 4.63 -1.02 -6.22; Ir 3.53 1.94 6.89; Ir 1.31 -1.04 7.92; Ir 2.41 -1.31 -7.77; Ir 0.19 2.84 -7.76; Ir 4.63 1.65 -6.72; Ir 1.30 -3.71 7.43; Ir -0.91 3.11 7.91; Ir 2.41 -3.98 -7.26; Ir 1.31 1.63 8.43; Ir -2.03 4.33 -7.26; Ir 2.40 1.35 -8.29; Ir -4.25 -1.31 -7.77; Ir -2.04 -2.80 -8.29; Ir -2.04 -0.14 -8.79; Ir -3.15 4.60 7.43; Ir -3.13 -2.52 8.42; Ir -4.26 1.35 -8.29; Ir 0.19 -1.61 -9.29; Ir 3.53 -2.52 8.42; Ir -3.14 0.16 8.96; Ir -0.92 -1.32 9.47; Ir 3.52 0.16 8.96; Ir 0.18 -4.29 -8.79; Ir -2.03 2.54 -9.30; Ir -0.92 -4.00 8.96; Ir 0.16 1.05 -9.81; Ir 4.62 -0.14 -8.79; Ir 3.52 -5.20 7.91; Ir -0.93 1.34 10.00; Ir -3.14 2.83 9.47; Ir 1.29 -2.81 9.99; Ir 3.52 2.83 9.47; Ir 2.38 -3.10 -9.81; Ir 1.29 -0.15 10.49; Ir 2.39 -0.50 -10.36; Ir 0.17 3.66 -10.36; Ir -1.92 -1.75 -10.88; Ir 2.41 -5.76 -9.30; Ir -4.27 -0.50 -10.36; Ir -0.93 4.01 10.49; Ir -2.06 5.21 -9.81; Ir 1.30 2.53 10.99; Ir 2.52 2.40 -10.88; Ir -2.09 0.76 -11.23; Ir -3.14 -1.62 10.99; Ir 3.52 -1.62 10.99; Ir 0.13 -3.39 -11.23; Ir -3.15 5.49 9.99; Ir 3.51 -4.30 10.49; Ir -4.14 2.40 -10.88; Ir -0.95 -3.10 11.51; Ir -3.17 1.05 11.51; Ir 3.49 1.05 11.51; Ir -0.94 -0.50 12.06; Ir 4.57 0.76 -11.23; Ir 1.24 0.76 -12.30; Ir 1.41 -1.75 12.58; Ir -0.81 2.40 12.58; Ir 1.28 -4.65 12.06; Ir -3.16 3.66 12.06; Ir 3.46 -3.39 -12.30; Ir -0.98 4.92 -12.30; Ir -5.25 -1.75 12.58"}, "run_times": ["relaxations with the learned potential PET-MAD, which propose the guest's sites, 3 runs (108 to 144 atoms): 73 to 246 s each on 16 vCPUs (AMD EPYC, Intel Xeon).", "r²SCAN relaxation, 3 runs (108 to 109 atoms): 135 to 314 s each on 8 vCPUs (AMD EPYC).", "r²SCAN single point, with a search for lower electronic states, in the DFT code, 9 runs (108 to 144 atoms): 302 to 2,683 s each on 16 vCPUs (AMD EPYC, Intel Xeon, Intel Xeon 6975P-C).", "r²SCAN single point, with a search for lower electronic states, in the DFT code, 2 runs (108 to 144 atoms): 38 to 102 s each on one H200.", "PBEsol stresses of the perfect crystal, for its lattice, in the DFT code (1 atoms): 5 s on 16 vCPUs (AMD EPYC).", "PBEsol single point, with a search for lower electronic states, in the DFT code, 2 runs (108 atoms): 139 to 242 s each on 8 vCPUs (AMD EPYC).", "RPBE stresses of the perfect crystal, for its lattice, in the DFT code (1 atoms): 5 s on 16 vCPUs (AMD EPYC).", "RPBE single point, with a search for lower electronic states, in the DFT code, 2 runs (108 atoms): 145 to 286 s each on 8 vCPUs (AMD EPYC).", "r²SCAN relaxation, 12 runs (144 atoms): 335 to 1,344 s each on 16 vCPUs (AMD EPYC, Intel Xeon).", "PBEsol single point, with a search for lower electronic states, in the DFT code, 3 runs (144 atoms): 22 to 32 s each on one H100.", "PBEsol single point, with a search for lower electronic states, in the DFT code, 2 runs (144 atoms): 26 to 38 s each on one H200.", "RPBE single point, with a search for lower electronic states, in the DFT code, 3 runs (144 atoms): 31 to 40 s each on one H100.", "RPBE single point, with a search for lower electronic states, in the DFT code, 2 runs (144 atoms): 22 to 40 s each on one H200.", "r²SCAN relaxation (144 atoms): 23 s on one H200.", "r²SCAN relaxation (144 atoms): 19 s on one H100.", "r²SCAN single point, with a search for lower electronic states, in the DFT code, 2 runs (144 atoms): 108 to 116 s each on one H100."]}